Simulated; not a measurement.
{"formula": "MgGe2", "space_group": "R-3m", "property": "Bader charges", "method": {"name": "r²SCAN, with Bader's analysis of the density", "program": "our DFT code", "known_error": "In our tests on over 100 crystals, our DFT code's and VASP's mean charges of an element differed by 0.01 e in the median, and by about 0.3 e at most, in perchlorates, where our DFT code's match a calculation with all the electrons."}, "notes": ["A Bader charge is not an oxidation state: in a salt it's usually smaller, and in an alloy it also counts how the atoms share the space.", "Our own script averages the atoms' charges, and gives any maximum of the density on a bond between two like atoms of a non-metal or metalloid to those atoms.", "Electrons between the atoms, as in an electride, count as an atom's unless the density has a maximum there."], "caution": "The crystal's structure or ground state is in some doubt; see the notes after the results.", "structure": {"cell": {"a": 3.919, "c": 14.026}, "sites": [["Mg", "3a", 0, 0, 0], ["Ge", "6c", 0, 0, 0.208]], "relaxed_in": "r²SCAN", "starting_structure": "a guess, made by putting other elements into another crystal's structure, and relaxing or resizing it with learned potentials"}, "values": {"mean_charges_e": {"Mg": 1.6, "Ge": -0.8}, "mean_basin_volumes_Å3": {"Mg": 6.9, "Ge": 27.7}}, "ground_state": {"method": "r²SCAN", "program": "our DFT code", "energy_above_hull_meV_per_atom": 127, "magnetic_order": "none"}, "notes_on_the_results": {"notes": ["The remaining notes are on the crystal's structure and ground state.", "Learned potentials relaxed some other structures of this formula and put them higher, and DFT didn't calculate them, so one may still be lower."]}, "run_times": {"this_property": ["Our DFT code, r²SCAN single point with Bader charges (3 atoms, 4,000 k-points): 17 s on 4 vCPUs (AMD EPYC)."]}}